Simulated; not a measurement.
{"series": "The 180° wall on (010), with the tetragonal pattern reversed and the polar layers in register, which is locally Pbca, moving so that the threefold oxygens pass through the cations' plane, into the next tetrahedron along c, with Si in place of a cation paired with a vacancy of O, neutral, at (0, 0, 0) and (0.25, −0.25, −0.25) of the non-polar parent's cell, in a supercell of 168 sites", "what_changes": "the crystal", "about": "These values are gathered from the members' own records, and the series may have further members that aren't given here. A pair of members is compared in the methods that have both. The methods disagree on it if two put it in opposite orders, each by more than any stated margin, and it's otherwise too close to tell if one is within that margin. Signs are counted likewise. A percentage is null where the mean size is within the margin. Agreement between methods doesn't show that they're right.", "quantities": [{"quantity": "the defect's binding energy to the wall, in eV", "methods_and_checks": ["Plane-wave PAW DFT at 0 K in the DFT code. The structures are r²SCAN+rVV10's, and the other methods are single points on those, scaled to their own lattices. No measured binding energy was found. In cells of 1.5 to 2.25 times the area, those of 54 cases in wurtzites changed on average by 7% of their mean size (one more took another form), three in PbTiO₃ by 27% and nine in HfO₂ by 23%."], "members": [{"member": "HfO₂", "note": "Deep in A the defect shifted 1 of the rows beside it by over a third of a reversal. Deep in B the defect shifted 1 of the rows beside it by over a third of a reversal. ", "r²SCAN+rVV10": -0.023, "r²SCAN": -0.023, "PBEsol": -0.02, "LDA": -0.02, "HSE06": -0.023}, {"member": "Hf₀.₅Zr₀.₅O₂ (ordered, in planes that alternate along c)", "note": "Deep in A the defect shifted 1 of the rows beside it by over a third of a reversal. Deep in B the defect shifted 1 of the rows beside it by over a third of a reversal. ", "r²SCAN+rVV10": -0.075, "r²SCAN": -0.073, "PBEsol": -0.022, "LDA": -0.022, "HSE06": -0.068}], "agreement": {"margin": 0.02, "all methods": {"on_each_member's_sign": {"agree": 1, "disagree": 0, "too_close_to_tell": 1}, "on_each_pair's_order": {"agree": 0, "disagree": 0, "too_close_to_tell": 1}}, "r²SCAN against r²SCAN+rVV10": {"on_each_member's_sign": {"agree": 2, "disagree": 0}, "on_each_pair's_order": {"agree": 1, "disagree": 0}, "mean_difference": 0.001, "mean_absolute_difference_as_percent_of_the_mean_size": 2.0, "mean_absolute_difference_in_changes_between_members_as_percent_of_their_mean_size": 3.8}, "PBEsol against r²SCAN+rVV10": {"on_each_member's_sign": {"agree": 1, "disagree": 0, "too_close_to_tell": 1}, "on_each_pair's_order": {"agree": 0, "disagree": 0, "too_close_to_tell": 1}, "mean_difference": 0.028, "mean_absolute_difference_as_percent_of_the_mean_size": 57.1, "mean_absolute_difference_in_changes_between_members_as_percent_of_their_mean_size": 96.2}, "LDA against r²SCAN+rVV10": {"on_each_member's_sign": {"agree": 1, "disagree": 0, "too_close_to_tell": 1}, "on_each_pair's_order": {"agree": 0, "disagree": 0, "too_close_to_tell": 1}, "mean_difference": 0.028, "mean_absolute_difference_as_percent_of_the_mean_size": 57.1, "mean_absolute_difference_in_changes_between_members_as_percent_of_their_mean_size": 96.2}, "HSE06 against r²SCAN+rVV10": {"on_each_member's_sign": {"agree": 2, "disagree": 0}, "on_each_pair's_order": {"agree": 1, "disagree": 0}, "mean_difference": 0.0035, "mean_absolute_difference_as_percent_of_the_mean_size": 7.1, "mean_absolute_difference_in_changes_between_members_as_percent_of_their_mean_size": 13.5}}}, {"quantity": "the barrier of the step through the defect, as the mean of its two directions, less the clean wall's, in eV", "methods_and_checks": ["Plane-wave PAW DFT at 0 K in the DFT code. The structures are r²SCAN+rVV10's, and the other methods are single points on those, scaled to their own lattices. These barriers are for a periodic cell, and none has been checked against a measurement. In AlN eight defects' effects on one changed by 100% of their mean size, on average, in a cell of twice the area."], "members": [{"member": "HfO₂", "note": "Deep in A the defect shifted 1 of the rows beside it by over a third of a reversal. Deep in B the defect shifted 1 of the rows beside it by over a third of a reversal. Band 2 has more humps than its images resolve, so a lower form or path may have been missed. Switching carries one part of the defect along, and a wall that leaves it behind wasn't calculated.", "r²SCAN+rVV10": -0.168, "r²SCAN": -0.156, "PBEsol": -0.133, "LDA": -0.2, "HSE06": -0.223}, {"member": "Hf₀.₅Zr₀.₅O₂ (ordered, in planes that alternate along c)", "note": "Deep in A the defect shifted 1 of the rows beside it by over a third of a reversal. Deep in B the defect shifted 1 of the rows beside it by over a third of a reversal. Band 2 has more humps than its images resolve, so a lower form or path may have been missed. Band 3 has more humps than its images resolve, so a lower form or path may have been missed. Switching carries one part of the defect along, and a wall that leaves it behind wasn't calculated.", "r²SCAN": -0.154, "PBEsol": -0.132, "LDA": -0.2, "HSE06": -0.214}]}, {"quantity": "the highest climb to pass the defect, in the harder direction, less the clean wall's barrier, in eV", "methods_and_checks": ["Plane-wave PAW DFT at 0 K in the DFT code. The structures are r²SCAN+rVV10's, and the other methods are single points on those, scaled to their own lattices. These barriers are for a periodic cell, and none has been checked against a measurement. In AlN eight defects' effects on one changed by 100% of their mean size, on average, in a cell of twice the area."], "members": [{"member": "HfO₂", "note": "Deep in A the defect shifted 1 of the rows beside it by over a third of a reversal. Deep in B the defect shifted 1 of the rows beside it by over a third of a reversal. Band 2 has more humps than its images resolve, so a lower form or path may have been missed. Switching carries one part of the defect along, and a wall that leaves it behind wasn't calculated.", "r²SCAN+rVV10": 0.676, "r²SCAN": 0.782, "PBEsol": 0.659, "LDA": 0.545, "HSE06": 0.793}, {"member": "Hf₀.₅Zr₀.₅O₂ (ordered, in planes that alternate along c)", "note": "Deep in A the defect shifted 1 of the rows beside it by over a third of a reversal. Deep in B the defect shifted 1 of the rows beside it by over a third of a reversal. Band 2 has more humps than its images resolve, so a lower form or path may have been missed. Band 3 has more humps than its images resolve, so a lower form or path may have been missed. Switching carries one part of the defect along, and a wall that leaves it behind wasn't calculated.", "r²SCAN": 0.985, "PBEsol": 0.813, "LDA": 0.721, "HSE06": 0.986}]}]}